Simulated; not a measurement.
{"series": "Thermal ALD on Rh(100) from Rh(cod)Cp", "what_changes": "the co-reactant", "about": "These values are gathered from the members' own records, and the series may have further members that aren't given here. A pair of members is compared in the methods that have both. The methods disagree on it if two put it in opposite orders, each by more than any stated margin, and it's otherwise too close to tell if one is within that margin. Signs are counted likewise. A percentage is null where the mean size is within the margin. Agreement between methods doesn't show that they're right.", "quantities": [{"quantity": "the lowest temperature at which the film grows, limited or not, in K", "methods_and_checks": ["Our own mean-field simulations of thermal ALD on one face of the film, every 25 °C from 50 to 650 °C, with rate constants from plane-wave DFT: rev-vdW-DF2's structures and vibrations, and each functional's single points. Doses are 10 Pa of the precursor for 2 s and 100 Pa of each co-reactant for 10 s. optB88-vdW is close kin to rev-vdW-DF2, and RPBE has no dispersion, which can give a molecule a false barrier to landing. The model has only the film's own surface and buries free carbon only where a quantity says so, so it can miss the decomposition that ends a real window. It assumes that by-products never return, so that an uphill cycle can run, that a dose of Si or B limits itself, and that just one layer of a compound film can react in a cycle, and mixes freely. It also assumes that H and a co-reactant's own species don't crowd the precursor's, though in DFT's layers they do. Many windows rest on that, so a note gives rev-vdW-DF2's value with shared crowding where it differs. Each cycle has its own list of steps, whose choice can change a carbon-bearing precursor's growth hundreds of times, and decide whether there is any. A full layer can jam, since a step's products need their whole size in it, which can give a false lack of growth. Growth can be very sensitive to those sizes: making one residue 7% smaller cut one cycle's a hundredfold, and giving fragments that differ only in H their own sizes, in place of one, moved some onsets by over 200 K, in several functionals alike. Growth counts as the film's where it's near its composition, the precursor doesn't go on depositing with its residues, and no one foreign solid stays favoured, with over one atom a nm² of its foreign elements on the face, through all the doses (in unlimited growth, the precursor's) of the last cycle, or of most of the last ones where they swing. One usually is after some dose, so a real film may be impure. Growth doesn't count as self-limited where a longer dose of the precursor, or of a co-reactant with Al or Zn, was found to raise the deposit steeply, to several layers. All four functionals put every checked deposition from a halide, a carbonyl or RuO4 too far uphill, by about half of its enthalpy's mean size, so a lack of growth, or etching, may be false even where they agree. This model missed our pass mark against published processes (70% of each outcome right, and temperatures within 50 K, better than guessing their median and 75% in order). So did an earlier version, whose cases guided its changes. It ran at its own doses, on flat faces, and is fitted to no case, but wasn't built blind to any. Growth counted, self-limited or not, at any temperature that the paper tried, unless one foreign solid stayed favoured. The figures are rev-vdW-DF2's. Its new cases are too few for a pass. Of 6 processes that grew the metal, it grew it in 3, but all of those are just old cases with one more dose. In 6 that grew an oxide or a nitride, it grew no metal, but nothing else either. For 7 precursors, its temperatures of decomposition were a mean 219 K from the published ones (42% of the absolute temperature; +162 K with its sign), or 120 K (23%; +40 K) if their carbon can become graphite, against 85 K for guessing their median. Many of the published ones are only upper bounds, and one is disputed. On the old cases, which are no test of the changes, it grew the metal in 19 of the 24 that did (RPBE in 4, and rev-vdW-DF2 in 2 if every adsorbate crowds every other), and wrongly in 3 of the 11 that didn't. It was off by 78 K (16%; +58 K) in 18 lowest reported temperatures of growth, against 47 K for guessing, and by 267 K (50%; +255 K) in 8 of decomposition, or 126 K (24%; +37 K) with graphite, against 86 K. Temperatures outside 50 to 650 °C count as those ends, and without graphite 9 of the 15 precursors didn't decompose below 650 °C. Most of the processes that grew the metal burn the ligands of Ru, Rh or Ir, and none confirms the model's growth from a chloride, or of a silicide or an aluminide. The model also missed our pass mark on published processes for Co, Cu, Ni, Pt, W and four nitrides, with no silicide or aluminide among them. They were listed beforehand, but the model was then changed after runs on closely related cycles, and a few weren't calculated. In rev-vdW-DF2 it grew the metal in 13 of 15 that did (7 if every adsorbate crowds every other, and 4 in RPBE), though two of those were only a Cu precursor's own decomposition. The count stayed at 13 until more of nitrogen's steps were added, which made it 14, but that came after these results had been seen, so the gain is no test. It grew the metal in just 2 of 12 more that had been set aside as poorer tests. It grew a conducting nitride in 2 of 10 that did, and only from 450 °C. Of 28 that gave an oxide, another nitride or nothing, it wrongly grew the conductor in 11 (4 with that crowding), and nothing in 14. With O₂ or O₃ as the only co-reactant, all 12 processes of Co, Cu, Ni and W really gave oxides, but it gave the metal in 7. It was off by a mean 122 K (23% of the absolute temperature; +89 K with its sign) in 11 lowest reported temperatures of growth, most of all on the nitrides, against 79 K for guessing their median. In 11 temperatures of decomposition, many only bounds and none on Cu or Ni, it was off by 264 K (51%; +264 K), or 135 K (26%; +84 K) with graphite, against 66 K. Those figures count as 650 °C the 2 that didn't grow below that, and the 7 that didn't decompose (1 with graphite)."], "members": [{"member": "CH3OH", "note": "None up to 923 K in rev-vdW-DF2, r²SCAN+rVV10, optB88-vdW and RPBE. The precursor's carbon has no sink in the model's main runs, so any that stays shuts the face, and limits the growth by assumption. A lack of deposition by the precursor alone, or a window's upper end, is therefore no sign that it's stable. In the other limit, if its carbon can also become graphite with no barrier, which may be too easy, the precursor alone first goes on depositing at 275 °C in rev-vdW-DF2. Only bare C atoms and chains become graphite, so any other fragments can jam the face, and delay that by over 100 K."}, {"member": "H2", "note": "None up to 923 K in rev-vdW-DF2, optB88-vdW and RPBE. The cycles already deposit from 523 K in optB88-vdW (solid C), and only the favouring of that solid keeps this from counting. How much of it would form wasn't calculated. The precursor's carbon has no sink in the model's main runs, so any that stays shuts the face, and limits the growth by assumption. A lack of deposition by the precursor alone, or a window's upper end, is therefore no sign that it's stable. In the other limit, if its carbon can also become graphite with no barrier, which may be too easy, the precursor alone first goes on depositing at 275 °C in rev-vdW-DF2. Only bare C atoms and chains become graphite, so any other fragments can jam the face, and delay that by over 100 K.", "r²SCAN+rVV10": 573.0}, {"member": "H2O", "note": "None up to 923 K in RPBE. With shared crowding, 823 K. At 325 °C rev-vdW-DF2 favours solid C after Rh(cod)Cp, by 0.71 eV an atom. The model keeps such atoms on top, for another dose to remove, so a real film may be less pure, or that solid. The precursor's carbon has no sink in the model's main runs, so any that stays shuts the face, and limits the growth by assumption. A lack of deposition by the precursor alone, or a window's upper end, is therefore no sign that it's stable. In the other limit, if its carbon can also become graphite with no barrier, which may be too easy, the precursor alone first goes on depositing at 275 °C in rev-vdW-DF2. Only bare C atoms and chains become graphite, so any other fragments can jam the face, and delay that by over 100 K. Near or below the simulated amounts of O*, DFT's layers rebuild the face or react, so their saturation is unsure, and a real face may go on reacting.", "rev-vdW-DF2": 523.0, "r²SCAN+rVV10": 573.0, "optB88-vdW": 498.0}, {"member": "HCOOH", "note": "None up to 923 K in RPBE. With shared crowding, 873 K. The cycles already deposit from 648 K in rev-vdW-DF2 (solid C), 648 K in r²SCAN+rVV10 (solid C) and 623 K in optB88-vdW (solid C), and only the favouring of that solid keeps this from counting. How much of it would form wasn't calculated. At 400 °C rev-vdW-DF2 favours solid C after Rh(cod)Cp, by 0.67 eV an atom. The model keeps such atoms on top, for another dose to remove, so a real film may be less pure, or that solid. The precursor's carbon has no sink in the model's main runs, so any that stays shuts the face, and limits the growth by assumption. A lack of deposition by the precursor alone, or a window's upper end, is therefore no sign that it's stable. In the other limit, if its carbon can also become graphite with no barrier, which may be too easy, the precursor alone first goes on depositing at 275 °C in rev-vdW-DF2. Only bare C atoms and chains become graphite, so any other fragments can jam the face, and delay that by over 100 K. At 325 °C in rev-vdW-DF2; 350 to 375 °C in r²SCAN+rVV10; 325 to 400 °C in optB88-vdW the cycles don't settle, but swing, and their mean is given. Such swings need the model's uniform layer, and may not be real.", "rev-vdW-DF2": 673.0, "r²SCAN+rVV10": 723.0, "optB88-vdW": 698.0}, {"member": "N2H4", "note": "None up to 923 K in RPBE. With shared crowding, 748 K. The cycles already deposit from 673 K in optB88-vdW (solid C), and only the favouring of that solid keeps this from counting. How much of it would form wasn't calculated. At 400 °C, in most or all of the last cycles, rev-vdW-DF2 favours solid C after Rh(cod)Cp, by 0.64 eV an atom. The model keeps such atoms on top, for another dose to remove, so a real film may be less pure, or that solid. The precursor's carbon has no sink in the model's main runs, so any that stays shuts the face, and limits the growth by assumption. A lack of deposition by the precursor alone, or a window's upper end, is therefore no sign that it's stable. In the other limit, if its carbon can also become graphite with no barrier, which may be too easy, the precursor alone first goes on depositing at 275 °C in rev-vdW-DF2. Only bare C atoms and chains become graphite, so any other fragments can jam the face, and delay that by over 100 K. At 350 to 400 °C in rev-vdW-DF2; 425 °C in r²SCAN+rVV10; 375 to 425 °C in optB88-vdW the cycles don't settle, but swing, and their mean is given. Such swings need the model's uniform layer, and may not be real.", "rev-vdW-DF2": 673.0, "r²SCAN+rVV10": 698.0, "optB88-vdW": 698.0}, {"member": "NH3", "note": "None up to 923 K in RPBE. With shared crowding, 898 K. The cycles already deposit from 748 K in optB88-vdW (solid C), and only the favouring of that solid keeps this from counting. How much of it would form wasn't calculated. At 475 °C rev-vdW-DF2 favours solid C after Rh(cod)Cp, by 0.66 eV an atom. The model keeps such atoms on top, for another dose to remove, so a real film may be less pure, or that solid. The precursor's carbon has no sink in the model's main runs, so any that stays shuts the face, and limits the growth by assumption. A lack of deposition by the precursor alone, or a window's upper end, is therefore no sign that it's stable. In the other limit, if its carbon can also become graphite with no barrier, which may be too easy, the precursor alone first goes on depositing at 275 °C in rev-vdW-DF2. Only bare C atoms and chains become graphite, so any other fragments can jam the face, and delay that by over 100 K. Near or below the simulated amounts of N*, DFT's layers rebuild the face or react, so their saturation is unsure, and a real face may go on reacting.", "rev-vdW-DF2": 748.0, "r²SCAN+rVV10": 773.0, "optB88-vdW": 798.0}, {"member": "O2", "note": "None up to 923 K in RPBE. With shared crowding, 673 K. At 300 °C rev-vdW-DF2 favours solid C after Rh(cod)Cp, by 0.60 eV an atom; and RhO2 after O2, by 0.44 eV an atom. The model keeps such atoms on top, for another dose to remove, so a real film may be less pure, or that solid. The precursor's carbon has no sink in the model's main runs, so any that stays shuts the face, and limits the growth by assumption. A lack of deposition by the precursor alone, or a window's upper end, is therefore no sign that it's stable. In the other limit, if its carbon can also become graphite with no barrier, which may be too easy, the precursor alone first goes on depositing at 275 °C in rev-vdW-DF2. Only bare C atoms and chains become graphite, so any other fragments can jam the face, and delay that by over 100 K. RhO2 leaves as fast as its vapour pressure in the model allows at 350 to 425 °C in RPBE. That rate is an upper bound, and the pressure can be several powers of ten off, so any etching, onset or end of growth there is unsure. Up to 400 °C the film is etched as RhO2 in only some functionals (375 to 400 °C in RPBE), so that may be their error. At 375 °C that gas's vapour pressure is about 1e-17 Pa in rev-vdW-DF2, 1e-23 Pa in r²SCAN+rVV10, 1e-18 Pa in optB88-vdW and 1e-5 Pa in RPBE. Near or below the simulated amounts of O*, DFT's layers rebuild the face or react, so their saturation is unsure, and a real face may go on reacting.", "rev-vdW-DF2": 448.0, "r²SCAN+rVV10": 473.0, "optB88-vdW": 448.0}, {"member": "O2 and then H2", "note": "None up to 923 K in RPBE. With shared crowding, 523 K. At 275 °C rev-vdW-DF2 favours solid C after Rh(cod)Cp, by 0.59 eV an atom; and RhO2 after O2, by 0.46 eV an atom. The model keeps such atoms on top, for another dose to remove, so a real film may be less pure, or that solid. The precursor's carbon has no sink in the model's main runs, so any that stays shuts the face, and limits the growth by assumption. A lack of deposition by the precursor alone, or a window's upper end, is therefore no sign that it's stable. In the other limit, if its carbon can also become graphite with no barrier, which may be too easy, the precursor alone first goes on depositing at 275 °C in rev-vdW-DF2. Only bare C atoms and chains become graphite, so any other fragments can jam the face, and delay that by over 100 K. RhO2 leaves as fast as its vapour pressure in the model allows at 350 to 425 °C in RPBE. That rate is an upper bound, and the pressure can be several powers of ten off, so any etching, onset or end of growth there is unsure. Up to 400 °C the film is etched as RhO2 in only some functionals (375 to 400 °C in RPBE), so that may be their error. At 375 °C that gas's vapour pressure is about 1e-17 Pa in rev-vdW-DF2, 1e-23 Pa in r²SCAN+rVV10, 1e-18 Pa in optB88-vdW and 1e-5 Pa in RPBE. Near or below the simulated amounts of O*, DFT's layers rebuild the face or react, so their saturation is unsure, and a real face may go on reacting.", "rev-vdW-DF2": 423.0, "r²SCAN+rVV10": 448.0, "optB88-vdW": 448.0}, {"member": "O3", "note": "None up to 923 K in RPBE. With shared crowding, 673 K. At 300 °C rev-vdW-DF2 favours solid C after Rh(cod)Cp, by 0.60 eV an atom; and RhO2 after O3, by 0.44 eV an atom. The model keeps such atoms on top, for another dose to remove, so a real film may be less pure, or that solid. The precursor's carbon has no sink in the model's main runs, so any that stays shuts the face, and limits the growth by assumption. A lack of deposition by the precursor alone, or a window's upper end, is therefore no sign that it's stable. In the other limit, if its carbon can also become graphite with no barrier, which may be too easy, the precursor alone first goes on depositing at 275 °C in rev-vdW-DF2. Only bare C atoms and chains become graphite, so any other fragments can jam the face, and delay that by over 100 K. RhO2 leaves as fast as its vapour pressure in the model allows at 350 to 450 °C in RPBE. That rate is an upper bound, and the pressure can be several powers of ten off, so any etching, onset or end of growth there is unsure. Up to 400 °C the film is etched as RhO2 in only some functionals (375 to 400 °C in RPBE), so that may be their error. At 375 °C that gas's vapour pressure is about 1e-17 Pa in rev-vdW-DF2, 1e-23 Pa in r²SCAN+rVV10, 1e-18 Pa in optB88-vdW and 1e-5 Pa in RPBE. Near or below the simulated amounts of O*, DFT's layers rebuild the face or react, so their saturation is unsure, and a real face may go on reacting.", "rev-vdW-DF2": 448.0, "r²SCAN+rVV10": 473.0, "optB88-vdW": 448.0}, {"member": "O3 and then H2", "note": "None up to 923 K in RPBE. With shared crowding, 523 K. At 275 °C rev-vdW-DF2 favours solid C after Rh(cod)Cp, by 0.59 eV an atom; and RhO2 after O3, by 0.46 eV an atom. The model keeps such atoms on top, for another dose to remove, so a real film may be less pure, or that solid. The precursor's carbon has no sink in the model's main runs, so any that stays shuts the face, and limits the growth by assumption. A lack of deposition by the precursor alone, or a window's upper end, is therefore no sign that it's stable. In the other limit, if its carbon can also become graphite with no barrier, which may be too easy, the precursor alone first goes on depositing at 275 °C in rev-vdW-DF2. Only bare C atoms and chains become graphite, so any other fragments can jam the face, and delay that by over 100 K. RhO2 leaves as fast as its vapour pressure in the model allows at 350 to 450 °C in RPBE. That rate is an upper bound, and the pressure can be several powers of ten off, so any etching, onset or end of growth there is unsure. Up to 400 °C the film is etched as RhO2 in only some functionals (375 to 400 °C in RPBE), so that may be their error. At 375 °C that gas's vapour pressure is about 1e-17 Pa in rev-vdW-DF2, 1e-23 Pa in r²SCAN+rVV10, 1e-18 Pa in optB88-vdW and 1e-5 Pa in RPBE. Near or below the simulated amounts of O*, DFT's layers rebuild the face or react, so their saturation is unsure, and a real face may go on reacting.", "rev-vdW-DF2": 423.0, "r²SCAN+rVV10": 448.0, "optB88-vdW": 448.0}], "agreement": {"margin": 25.0, "all methods": {"on_each_member's_sign": {"agree": 8, "disagree": 0}, "on_each_pair's_order": {"agree": 21, "disagree": 0, "too_close_to_tell": 7}}, "rev-vdW-DF2 against r²SCAN+rVV10": {"on_each_member's_sign": {"agree": 8, "disagree": 0}, "on_each_pair's_order": {"agree": 21, "disagree": 0, "too_close_to_tell": 7}, "mean_difference": -31.2, "mean_absolute_difference_as_percent_of_the_mean_size": 5.4, "mean_absolute_difference_in_changes_between_members_as_percent_of_their_mean_size": 6.8}, "optB88-vdW against r²SCAN+rVV10": {"on_each_member's_sign": {"agree": 8, "disagree": 0}, "on_each_pair's_order": {"agree": 21, "disagree": 0, "too_close_to_tell": 7}, "mean_difference": -15.6, "mean_absolute_difference_as_percent_of_the_mean_size": 3.8, "mean_absolute_difference_in_changes_between_members_as_percent_of_their_mean_size": 20.9}}}, {"quantity": "the width of the film's window of self-limited growth up to 400 °C, in K (25 for each temperature in it)", "methods_and_checks": ["Our own mean-field simulations of thermal ALD on one face of the film, every 25 °C from 50 to 650 °C, with rate constants from plane-wave DFT: rev-vdW-DF2's structures and vibrations, and each functional's single points. Doses are 10 Pa of the precursor for 2 s and 100 Pa of each co-reactant for 10 s. optB88-vdW is close kin to rev-vdW-DF2, and RPBE has no dispersion, which can give a molecule a false barrier to landing. The model has only the film's own surface and buries free carbon only where a quantity says so, so it can miss the decomposition that ends a real window. It assumes that by-products never return, so that an uphill cycle can run, that a dose of Si or B limits itself, and that just one layer of a compound film can react in a cycle, and mixes freely. It also assumes that H and a co-reactant's own species don't crowd the precursor's, though in DFT's layers they do. Many windows rest on that, so a note gives rev-vdW-DF2's value with shared crowding where it differs. Each cycle has its own list of steps, whose choice can change a carbon-bearing precursor's growth hundreds of times, and decide whether there is any. A full layer can jam, since a step's products need their whole size in it, which can give a false lack of growth. Growth can be very sensitive to those sizes: making one residue 7% smaller cut one cycle's a hundredfold, and giving fragments that differ only in H their own sizes, in place of one, moved some onsets by over 200 K, in several functionals alike. Growth counts as the film's where it's near its composition, the precursor doesn't go on depositing with its residues, and no one foreign solid stays favoured, with over one atom a nm² of its foreign elements on the face, through all the doses (in unlimited growth, the precursor's) of the last cycle, or of most of the last ones where they swing. One usually is after some dose, so a real film may be impure. Growth doesn't count as self-limited where a longer dose of the precursor, or of a co-reactant with Al or Zn, was found to raise the deposit steeply, to several layers. All four functionals put every checked deposition from a halide, a carbonyl or RuO4 too far uphill, by about half of its enthalpy's mean size, so a lack of growth, or etching, may be false even where they agree. This model missed our pass mark against published processes (70% of each outcome right, and temperatures within 50 K, better than guessing their median and 75% in order). So did an earlier version, whose cases guided its changes. It ran at its own doses, on flat faces, and is fitted to no case, but wasn't built blind to any. Growth counted, self-limited or not, at any temperature that the paper tried, unless one foreign solid stayed favoured. The figures are rev-vdW-DF2's. Its new cases are too few for a pass. Of 6 processes that grew the metal, it grew it in 3, but all of those are just old cases with one more dose. In 6 that grew an oxide or a nitride, it grew no metal, but nothing else either. For 7 precursors, its temperatures of decomposition were a mean 219 K from the published ones (42% of the absolute temperature; +162 K with its sign), or 120 K (23%; +40 K) if their carbon can become graphite, against 85 K for guessing their median. Many of the published ones are only upper bounds, and one is disputed. On the old cases, which are no test of the changes, it grew the metal in 19 of the 24 that did (RPBE in 4, and rev-vdW-DF2 in 2 if every adsorbate crowds every other), and wrongly in 3 of the 11 that didn't. It was off by 78 K (16%; +58 K) in 18 lowest reported temperatures of growth, against 47 K for guessing, and by 267 K (50%; +255 K) in 8 of decomposition, or 126 K (24%; +37 K) with graphite, against 86 K. Temperatures outside 50 to 650 °C count as those ends, and without graphite 9 of the 15 precursors didn't decompose below 650 °C. Most of the processes that grew the metal burn the ligands of Ru, Rh or Ir, and none confirms the model's growth from a chloride, or of a silicide or an aluminide. The model also missed our pass mark on published processes for Co, Cu, Ni, Pt, W and four nitrides, with no silicide or aluminide among them. They were listed beforehand, but the model was then changed after runs on closely related cycles, and a few weren't calculated. In rev-vdW-DF2 it grew the metal in 13 of 15 that did (7 if every adsorbate crowds every other, and 4 in RPBE), though two of those were only a Cu precursor's own decomposition. The count stayed at 13 until more of nitrogen's steps were added, which made it 14, but that came after these results had been seen, so the gain is no test. It grew the metal in just 2 of 12 more that had been set aside as poorer tests. It grew a conducting nitride in 2 of 10 that did, and only from 450 °C. Of 28 that gave an oxide, another nitride or nothing, it wrongly grew the conductor in 11 (4 with that crowding), and nothing in 14. With O₂ or O₃ as the only co-reactant, all 12 processes of Co, Cu, Ni and W really gave oxides, but it gave the metal in 7. It was off by a mean 122 K (23% of the absolute temperature; +89 K with its sign) in 11 lowest reported temperatures of growth, most of all on the nitrides, against 79 K for guessing their median. In 11 temperatures of decomposition, many only bounds and none on Cu or Ni, it was off by 264 K (51%; +264 K), or 135 K (26%; +84 K) with graphite, against 66 K. Those figures count as 650 °C the 2 that didn't grow below that, and the 7 that didn't decompose (1 with graphite)."], "members": [{"member": "CH3OH", "note": "The precursor's carbon has no sink in the model's main runs, so any that stays shuts the face, and limits the growth by assumption. A lack of deposition by the precursor alone, or a window's upper end, is therefore no sign that it's stable. In the other limit, if its carbon can also become graphite with no barrier, which may be too easy, the precursor alone first goes on depositing at 275 °C in rev-vdW-DF2. Only bare C atoms and chains become graphite, so any other fragments can jam the face, and delay that by over 100 K.", "rev-vdW-DF2": 0.0, "r²SCAN+rVV10": 0.0, "optB88-vdW": 0.0, "RPBE": 0.0}, {"member": "H2", "note": "The precursor's carbon has no sink in the model's main runs, so any that stays shuts the face, and limits the growth by assumption. A lack of deposition by the precursor alone, or a window's upper end, is therefore no sign that it's stable. In the other limit, if its carbon can also become graphite with no barrier, which may be too easy, the precursor alone first goes on depositing at 275 °C in rev-vdW-DF2. Only bare C atoms and chains become graphite, so any other fragments can jam the face, and delay that by over 100 K.", "rev-vdW-DF2": 0.0, "r²SCAN+rVV10": 125.0, "optB88-vdW": 0.0, "RPBE": 0.0}, {"member": "H2O", "note": "With shared crowding, 0 K. The precursor's own deposition leaves 25 K of rev-vdW-DF2's window if its carbon can also become graphite with no barrier. At 325 °C rev-vdW-DF2 favours solid C after Rh(cod)Cp, by 0.71 eV an atom. The model keeps such atoms on top, for another dose to remove, so a real film may be less pure, or that solid. The precursor's carbon has no sink in the model's main runs, so any that stays shuts the face, and limits the growth by assumption. A lack of deposition by the precursor alone, or a window's upper end, is therefore no sign that it's stable. In the other limit, if its carbon can also become graphite with no barrier, which may be too easy, the precursor alone first goes on depositing at 275 °C in rev-vdW-DF2. Only bare C atoms and chains become graphite, so any other fragments can jam the face, and delay that by over 100 K. Near or below the simulated amounts of O*, DFT's layers rebuild the face or react, so their saturation is unsure, and a real face may go on reacting.", "rev-vdW-DF2": 175.0, "r²SCAN+rVV10": 125.0, "optB88-vdW": 200.0, "RPBE": 0.0}, {"member": "HCOOH", "note": "With shared crowding, 0 K. The precursor's own deposition leaves 0 K of rev-vdW-DF2's window if its carbon can also become graphite with no barrier. At 400 °C rev-vdW-DF2 favours solid C after Rh(cod)Cp, by 0.67 eV an atom. The model keeps such atoms on top, for another dose to remove, so a real film may be less pure, or that solid. The precursor's carbon has no sink in the model's main runs, so any that stays shuts the face, and limits the growth by assumption. A lack of deposition by the precursor alone, or a window's upper end, is therefore no sign that it's stable. In the other limit, if its carbon can also become graphite with no barrier, which may be too easy, the precursor alone first goes on depositing at 275 °C in rev-vdW-DF2. Only bare C atoms and chains become graphite, so any other fragments can jam the face, and delay that by over 100 K. At 325 °C in rev-vdW-DF2; 350 to 375 °C in r²SCAN+rVV10; 325 to 400 °C in optB88-vdW the cycles don't settle, but swing, and their mean is given. Such swings need the model's uniform layer, and may not be real.", "rev-vdW-DF2": 25.0, "r²SCAN+rVV10": 0.0, "optB88-vdW": 0.0, "RPBE": 0.0}, {"member": "N2H4", "note": "With shared crowding, 0 K. The precursor's own deposition leaves 0 K of rev-vdW-DF2's window if its carbon can also become graphite with no barrier. At 400 °C, in most or all of the last cycles, rev-vdW-DF2 favours solid C after Rh(cod)Cp, by 0.64 eV an atom. The model keeps such atoms on top, for another dose to remove, so a real film may be less pure, or that solid. The precursor's carbon has no sink in the model's main runs, so any that stays shuts the face, and limits the growth by assumption. A lack of deposition by the precursor alone, or a window's upper end, is therefore no sign that it's stable. In the other limit, if its carbon can also become graphite with no barrier, which may be too easy, the precursor alone first goes on depositing at 275 °C in rev-vdW-DF2. Only bare C atoms and chains become graphite, so any other fragments can jam the face, and delay that by over 100 K. At 350 to 400 °C in rev-vdW-DF2; 425 °C in r²SCAN+rVV10; 375 to 425 °C in optB88-vdW the cycles don't settle, but swing, and their mean is given. Such swings need the model's uniform layer, and may not be real.", "rev-vdW-DF2": 25.0, "r²SCAN+rVV10": 0.0, "optB88-vdW": 0.0, "RPBE": 0.0}, {"member": "NH3", "note": "The precursor's carbon has no sink in the model's main runs, so any that stays shuts the face, and limits the growth by assumption. A lack of deposition by the precursor alone, or a window's upper end, is therefore no sign that it's stable. In the other limit, if its carbon can also become graphite with no barrier, which may be too easy, the precursor alone first goes on depositing at 275 °C in rev-vdW-DF2. Only bare C atoms and chains become graphite, so any other fragments can jam the face, and delay that by over 100 K. Near or below the simulated amounts of N*, DFT's layers rebuild the face or react, so their saturation is unsure, and a real face may go on reacting.", "rev-vdW-DF2": 0.0, "r²SCAN+rVV10": 0.0, "optB88-vdW": 0.0, "RPBE": 0.0}, {"member": "O2", "note": "With shared crowding, 25 K. The precursor's own deposition leaves 125 K of rev-vdW-DF2's window if its carbon can also become graphite with no barrier. At 300 °C rev-vdW-DF2 favours solid C after Rh(cod)Cp, by 0.60 eV an atom; and RhO2 after O2, by 0.44 eV an atom. The model keeps such atoms on top, for another dose to remove, so a real film may be less pure, or that solid. The precursor's carbon has no sink in the model's main runs, so any that stays shuts the face, and limits the growth by assumption. A lack of deposition by the precursor alone, or a window's upper end, is therefore no sign that it's stable. In the other limit, if its carbon can also become graphite with no barrier, which may be too easy, the precursor alone first goes on depositing at 275 °C in rev-vdW-DF2. Only bare C atoms and chains become graphite, so any other fragments can jam the face, and delay that by over 100 K. RhO2 leaves as fast as its vapour pressure in the model allows at 350 to 425 °C in RPBE. That rate is an upper bound, and the pressure can be several powers of ten off, so any etching, onset or end of growth there is unsure. Up to 400 °C the film is etched as RhO2 in only some functionals (375 to 400 °C in RPBE), so that may be their error. At 375 °C that gas's vapour pressure is about 1e-17 Pa in rev-vdW-DF2, 1e-23 Pa in r²SCAN+rVV10, 1e-18 Pa in optB88-vdW and 1e-5 Pa in RPBE. Near or below the simulated amounts of O*, DFT's layers rebuild the face or react, so their saturation is unsure, and a real face may go on reacting.", "rev-vdW-DF2": 250.0, "r²SCAN+rVV10": 225.0, "optB88-vdW": 250.0, "RPBE": 0.0}, {"member": "O2 and then H2", "note": "With shared crowding, 175 K. The precursor's own deposition leaves 150 K of rev-vdW-DF2's window if its carbon can also become graphite with no barrier. At 275 °C rev-vdW-DF2 favours solid C after Rh(cod)Cp, by 0.59 eV an atom; and RhO2 after O2, by 0.46 eV an atom. The model keeps such atoms on top, for another dose to remove, so a real film may be less pure, or that solid. The precursor's carbon has no sink in the model's main runs, so any that stays shuts the face, and limits the growth by assumption. A lack of deposition by the precursor alone, or a window's upper end, is therefore no sign that it's stable. In the other limit, if its carbon can also become graphite with no barrier, which may be too easy, the precursor alone first goes on depositing at 275 °C in rev-vdW-DF2. Only bare C atoms and chains become graphite, so any other fragments can jam the face, and delay that by over 100 K. RhO2 leaves as fast as its vapour pressure in the model allows at 350 to 425 °C in RPBE. That rate is an upper bound, and the pressure can be several powers of ten off, so any etching, onset or end of growth there is unsure. Up to 400 °C the film is etched as RhO2 in only some functionals (375 to 400 °C in RPBE), so that may be their error. At 375 °C that gas's vapour pressure is about 1e-17 Pa in rev-vdW-DF2, 1e-23 Pa in r²SCAN+rVV10, 1e-18 Pa in optB88-vdW and 1e-5 Pa in RPBE. Near or below the simulated amounts of O*, DFT's layers rebuild the face or react, so their saturation is unsure, and a real face may go on reacting.", "rev-vdW-DF2": 275.0, "r²SCAN+rVV10": 250.0, "optB88-vdW": 250.0, "RPBE": 0.0}, {"member": "O3", "note": "With shared crowding, 25 K. The precursor's own deposition leaves 125 K of rev-vdW-DF2's window if its carbon can also become graphite with no barrier. At 300 °C rev-vdW-DF2 favours solid C after Rh(cod)Cp, by 0.60 eV an atom; and RhO2 after O3, by 0.44 eV an atom. The model keeps such atoms on top, for another dose to remove, so a real film may be less pure, or that solid. The precursor's carbon has no sink in the model's main runs, so any that stays shuts the face, and limits the growth by assumption. A lack of deposition by the precursor alone, or a window's upper end, is therefore no sign that it's stable. In the other limit, if its carbon can also become graphite with no barrier, which may be too easy, the precursor alone first goes on depositing at 275 °C in rev-vdW-DF2. Only bare C atoms and chains become graphite, so any other fragments can jam the face, and delay that by over 100 K. RhO2 leaves as fast as its vapour pressure in the model allows at 350 to 450 °C in RPBE. That rate is an upper bound, and the pressure can be several powers of ten off, so any etching, onset or end of growth there is unsure. Up to 400 °C the film is etched as RhO2 in only some functionals (375 to 400 °C in RPBE), so that may be their error. At 375 °C that gas's vapour pressure is about 1e-17 Pa in rev-vdW-DF2, 1e-23 Pa in r²SCAN+rVV10, 1e-18 Pa in optB88-vdW and 1e-5 Pa in RPBE. Near or below the simulated amounts of O*, DFT's layers rebuild the face or react, so their saturation is unsure, and a real face may go on reacting.", "rev-vdW-DF2": 250.0, "r²SCAN+rVV10": 225.0, "optB88-vdW": 250.0, "RPBE": 0.0}, {"member": "O3 and then H2", "note": "With shared crowding, 175 K. The precursor's own deposition leaves 150 K of rev-vdW-DF2's window if its carbon can also become graphite with no barrier. At 275 °C rev-vdW-DF2 favours solid C after Rh(cod)Cp, by 0.59 eV an atom; and RhO2 after O3, by 0.46 eV an atom. The model keeps such atoms on top, for another dose to remove, so a real film may be less pure, or that solid. The precursor's carbon has no sink in the model's main runs, so any that stays shuts the face, and limits the growth by assumption. A lack of deposition by the precursor alone, or a window's upper end, is therefore no sign that it's stable. In the other limit, if its carbon can also become graphite with no barrier, which may be too easy, the precursor alone first goes on depositing at 275 °C in rev-vdW-DF2. Only bare C atoms and chains become graphite, so any other fragments can jam the face, and delay that by over 100 K. RhO2 leaves as fast as its vapour pressure in the model allows at 350 to 450 °C in RPBE. That rate is an upper bound, and the pressure can be several powers of ten off, so any etching, onset or end of growth there is unsure. Up to 400 °C the film is etched as RhO2 in only some functionals (375 to 400 °C in RPBE), so that may be their error. At 375 °C that gas's vapour pressure is about 1e-17 Pa in rev-vdW-DF2, 1e-23 Pa in r²SCAN+rVV10, 1e-18 Pa in optB88-vdW and 1e-5 Pa in RPBE. Near or below the simulated amounts of O*, DFT's layers rebuild the face or react, so their saturation is unsure, and a real face may go on reacting.", "rev-vdW-DF2": 275.0, "r²SCAN+rVV10": 250.0, "optB88-vdW": 250.0, "RPBE": 0.0}], "agreement": {"margin": 25.0, "all methods but RPBE": {"on_each_member's_sign": {"agree": 5, "disagree": 0, "too_close_to_tell": 5}, "on_each_pair's_order": {"agree": 28, "disagree": 0, "too_close_to_tell": 17}}, "all methods": {"on_each_member's_sign": {"agree": 0, "disagree": 0, "too_close_to_tell": 10}, "on_each_pair's_order": {"agree": 0, "disagree": 0, "too_close_to_tell": 45}}, "r²SCAN+rVV10 against rev-vdW-DF2": {"on_each_member's_sign": {"agree": 5, "disagree": 0, "too_close_to_tell": 5}, "on_each_pair's_order": {"agree": 28, "disagree": 0, "too_close_to_tell": 17}, "mean_difference": -7.5, "mean_absolute_difference_as_percent_of_the_mean_size": 25.5, "mean_absolute_difference_in_changes_between_members_as_percent_of_their_mean_size": 29.0}, "optB88-vdW against rev-vdW-DF2": {"on_each_member's_sign": {"agree": 5, "disagree": 0, "too_close_to_tell": 5}, "on_each_pair's_order": {"agree": 29, "disagree": 0, "too_close_to_tell": 16}, "mean_difference": -7.5, "mean_absolute_difference_as_percent_of_the_mean_size": 9.8, "mean_absolute_difference_in_changes_between_members_as_percent_of_their_mean_size": 12.7}, "RPBE against rev-vdW-DF2": {"on_each_member's_sign": {"agree": 0, "disagree": 0, "too_close_to_tell": 10}, "on_each_pair's_order": {"agree": 0, "disagree": 0, "too_close_to_tell": 45}, "mean_difference": -128.0, "mean_absolute_difference_as_percent_of_the_mean_size": 100.0, "mean_absolute_difference_in_changes_between_members_as_percent_of_their_mean_size": 100.0}}}]}